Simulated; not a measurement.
{"material": "I-42d ZnSnAs₂(101) on P4₂/mnm TiO₂(110)", "family": "junctions of semiconductors and insulators", "design": {"substrate": "TiO2", "film": "ZnSnAs2", "fit": 1}, "method": "One abrupt interface between two stoichiometric slabs in vacuum, at 0 K, with the film strained to the substrate. Indices are on the axes of each space group's standard setting. Each crystal was relaxed beforehand in r²SCAN+rVV10 in VASP. The learned potential PET-MAD ranked its faces and endings, and with D3 chose the arrangement, and but for magnetic metals and some other magnets set the film's thinning and inner displacements and each slab's far face, which DFT holds as they are. r²SCAN+rVV10 in our DFT code (PAW, 480 eV, dipole correction) relaxed up to 6 Å on each side of the interface, and the same atoms of each slab alone, for up to three pairs of endings. The values are those of the pair with the highest work of separation less the cost of its two cuts, which is the potential's less what the bare slabs gain in DFT. Band edges are those of the unstrained bulk crystals in HSE06, plus any spin–orbit shift from r²SCAN in VASP, lined up by the atoms' potentials in each slab's middle, and followed to the interface along any field there.", "check_against_measurements": {"summary": "The valence offsets were compared with published measurements on 103 pairs, whatever face was measured, and the conduction offsets on 40, many of them derived from measured gaps. They were 0.91 and 0.93 eV off (root mean square). Half of the valence offsets were within 0.38 eV, but 19 missed by over 1 eV, and the worst by 3.9 eV. Sorted afterwards, those with a face that is said to be made neutral by a partly filled plane, or with a warning of a field, did no better than predicting no change, and those with a gap of over 6 eV were about 1.2 eV off. The work and the dipole are unchecked. About a fifth of the library was added after this comparison: most of its magnets, ordered alloys and semimetals, every crystal of over 24 atoms, and those with Pr, Nd or a noble gas.", "properties": {"valence offset": {"bar": "missed, with a mean error in a change of 0.92 eV, against a bar of 0.35 and 1.76 for predicting no change", "least_change_taken_as_resolved": "0.95 eV"}, "conduction offset": {"bar": "missed, with a mean error in a change of 0.70 eV, against a bar of 0.35 and 1.42 for predicting no change", "least_change_taken_as_resolved": "0.95 eV"}}}, "known_limit": "Our DFT code often warns that a k-mesh, which is shifted off Γ, lacks the crystal's symmetry. For 107 bulk crystals with that warning, the HSE06 gaps were within 0.1 eV of VASP's. Its effect on the slabs is untested.", "warnings": ["Nothing tests how far the two crystals would react in time, or whether this interface could be grown. Other faces, endings or oxygen contents can give very different values."], "caution": "Some of these results are doubtful; see the notes after them.", "substrate": {"formula": "TiO2", "space_group": "P4_2/mnm", "lattice_lengths_A": [4.587, 4.587, 2.957], "face": "(110)", "cells_in_the_ending": 1, "outer_planes_before_relaxing": "O, Ti₂O₂ at 1.3 Å, O at 2.5 Å", "on_the_relaxed_bare_face": "each element's outermost atom lies at a depth of 0.0 Å for O and 1.1 Å for Ti", "hse06_gap_eV": 3.37, "r2scan_rvv10_gap_without_spin_orbit_coupling_eV": 2.21, "spin_orbit_coupling_included": false, "bare_ionisation_energy_eV": 8.06, "bare_electron_affinity_eV": 4.69}, "film": {"formula": "ZnSnAs2", "space_group": "I-42d", "lattice_lengths_A": [5.851, 5.851, 11.709], "face": "(101)", "cells_in_the_ending": 2, "outer_planes_before_relaxing": "Zn, As at 0.7 Å, Zn at 1.3 Å, As₂ at 1.8 Å", "on_the_relaxed_bare_face": "each element's outermost atom lies at a depth of 0.0 Å for As, 0.6 Å for Zn and 2.1 Å for Sn", "note": "The lattice lengths are the unstrained crystal's, and the bare levels the strained film's.", "hse06_gap_eV": 0.64, "r2scan_rvv10_gap_without_spin_orbit_coupling_eV": 0.35, "spin_orbit_coupling_included": true, "bare_ionisation_energy_eV": 5.03, "bare_electron_affinity_eV": 4.39}, "fit": "2 cells of ZnSnAs₂(101) on 4 of TiO₂(110), with [010] along [001], in 76.7 Å² and 224 atoms; the film is strained by +1.1% and −0.9% in the plane and −0.1% along its normal", "values": {"valence_offset_eV": 2.78, "conduction_offset_eV": 0.05, "work_of_separation_J_per_m2": 0.4, "shortest_distance_across_A": 2.07, "interface_dipole_eV": -0.26, "alignment": "between types I and II, as the two conduction edges are nearly level"}, "standard_errors": {"valence_offset_eV": 0.2, "conduction_offset_eV": 0.2, "interface_dipole_eV": 0.2}, "definitions": {"valence_offset_eV": "The film's valence edge less the substrate's.", "conduction_offset_eV": "The film's conduction edge less the substrate's.", "work_of_separation_J_per_m2": "The energy to part the interface into two relaxed slabs, with the film still strained.", "shortest_distance_across_A": "The shortest distance between an atom of the substrate and one of the film.", "interface_dipole_eV": "How far joining raises the film's levels against the substrate's, from where a common vacuum level puts them.", "standard_errors": "Rough allowances for tied endings, a field in a slab, charge in r²SCAN's bands or a semimetal's gap on the k-mesh. They aren't statistical, and leave out the method's own error."}, "search": ["the learned potential PET-MAD, with D3's dispersion, relaxed 32 placings, and has a work of separation of 0.51 J/m² for this one", "TiO₂ ends, before relaxing and in one cell of its face, in O, Ti₂O₂ at 1.3 Å, O at 2.5 Å", "ZnSnAs₂(101) is made neutral by a partly filled outer plane, and ends, before relaxing and in 2 cells of its face, in Zn, As at 0.7 Å, Zn at 1.3 Å, As₂ at 1.8 Å"], "other_endings": [], "bonding": "shortest distance across 2.07 Å (Zn–O, the film's atom first); contacts within 1.17 times their covalent radii and 0.7 Å of both atoms' shortest: Zn–O 2.6 per nm² at 2.07–2.11 Å, As–Ti 1.3 per nm² at 2.82 Å", "structure": {"cell_A": [[5.915, 0.0, 0.0], [0.0, 12.975, 0.0], [0.0, 0.0, 60.48]], "symbols": "O Ti Ti O O O O Ti Ti O O O O Ti Ti O O O O Ti Ti O O O O Ti Ti O O O O Ti Ti O O O O Ti Ti O O O O Ti Ti O O O O Ti Ti O O O O Ti Ti O O O O Ti Ti O O O O Ti Ti O O O O Ti Ti O O O O Ti Ti O O O O Ti Ti O O O O Ti Ti O O O O Ti Ti O O O O Ti Ti O O O O Ti Ti O O O O Ti Ti O O O O Ti Ti O O O O Ti Ti O O O O Ti Ti O O O O Ti Ti O O O Zn As Zn As As Sn Sn As As Sn Sn As As Zn Zn As As Zn Zn As As Sn Sn As As Sn Sn As As Zn Zn As As Zn Zn As As Sn Sn As As Sn Sn As As Zn Zn As As Zn Zn As As Sn Sn As As Sn Sn As As Zn Zn As As Zn Zn As As Sn Sn As As Sn Sn As As Zn As Zn", "substrate_atoms": 144, "positions_from_the_learned_potential_A": [[0.01, 12.97, 7.03], [0.0, 3.24, 8.49], [1.5, 0.0, 8.1], [1.48, 2.03, 8.16], [1.48, 4.46, 8.17], [0.0, 0.0, 9.57], [0.0, 3.24, 10.29], [0.01, 12.97, 11.43], [1.48, 3.24, 11.65], [1.48, 5.19, 11.53], [1.48, 1.3, 11.53], [0.0, 3.24, 12.82], [0.0, 0.0, 13.53], [0.0, 3.24, 14.8], [1.48, 0.0, 14.8], [1.48, 1.97, 14.8], [1.48, 4.51, 14.8], [0.0, 0.0, 16.07], [0.0, 3.24, 16.77], [0.0, 0.0, 18.04], [1.48, 3.24, 18.04], [1.48, 5.22, 18.04], [1.48, 1.27, 18.04], [0.0, 3.24, 19.31], [0.0, 0.0, 20.01], [0.01, 3.31, 21.31], [1.45, 0.09, 21.2], [1.48, 1.98, 21.29], [1.47, 4.55, 21.28], [0.02, 0.0, 22.54], [0.01, 3.29, 23.25], [0.01, 12.96, 24.43], [1.53, 3.22, 24.74], [1.5, 5.26, 24.73], [1.49, 1.23, 24.62], [5.91, 3.17, 25.76], [0.01, 6.48, 7.03], [0.0, 9.73, 8.49], [1.5, 6.49, 8.1], [1.48, 8.51, 8.16], [1.48, 10.95, 8.17], [0.0, 6.49, 9.57], [0.0, 9.73, 10.29], [0.01, 6.49, 11.43], [1.48, 9.73, 11.65], [1.48, 11.67, 11.53], [1.48, 7.79, 11.53], [0.0, 9.73, 12.82], [0.0, 6.49, 13.53], [0.0, 9.73, 14.8], [1.48, 6.49, 14.8], [1.48, 8.46, 14.8], [1.48, 11.0, 14.8], [0.0, 6.49, 16.07], [0.0, 9.73, 16.77], [0.0, 6.49, 18.04], [1.48, 9.73, 18.04], [1.48, 11.71, 18.04], [1.48, 7.76, 18.04], [0.0, 9.73, 19.31], [0.0, 6.49, 20.01], [0.01, 9.81, 21.31], [1.48, 6.57, 21.18], [1.48, 8.43, 21.27], [1.48, 11.01, 21.29], [0.01, 6.49, 22.58], [0.04, 9.7, 23.24], [0.02, 6.47, 24.37], [1.51, 9.73, 24.68], [1.5, 11.75, 24.66], [1.5, 7.71, 24.72], [0.01, 9.78, 25.75], [2.97, 12.97, 7.03], [2.96, 3.24, 8.49], [4.45, 0.0, 8.1], [4.44, 2.03, 8.16], [4.44, 4.46, 8.17], [2.96, 0.0, 9.57], [2.96, 3.24, 10.29], [2.97, 12.97, 11.43], [4.44, 3.24, 11.65], [4.44, 5.19, 11.53], [4.44, 1.3, 11.53], [2.96, 3.24, 12.82], [2.96, 0.0, 13.53], [2.96, 3.24, 14.8], [4.44, 0.0, 14.8], [4.44, 1.97, 14.8], [4.44, 4.51, 14.8], [2.96, 0.0, 16.07], [2.96, 3.24, 16.77], [2.96, 0.0, 18.04], [4.44, 3.24, 18.04], [4.44, 5.22, 18.04], [4.44, 1.27, 18.04], [2.96, 3.24, 19.31], [2.96, 0.0, 20.01], [2.95, 3.31, 21.37], [4.44, 0.09, 21.19], [4.43, 1.97, 21.31], [4.44, 4.55, 21.29], [2.94, 12.97, 22.49], [2.94, 3.31, 23.27], [2.98, 0.02, 24.27], [4.52, 3.24, 24.56], [4.44, 5.26, 24.7], [4.41, 1.26, 24.45], [3.0, 3.13, 25.86], [2.97, 6.48, 7.03], [2.96, 9.73, 8.49], [4.45, 6.49, 8.1], [4.44, 8.51, 8.16], [4.44, 10.95, 8.17], [2.96, 6.49, 9.57], [2.96, 9.73, 10.29], [2.97, 6.49, 11.43], [4.44, 9.73, 11.65], [4.44, 11.67, 11.53], [4.44, 7.79, 11.53], [2.96, 9.73, 12.82], [2.96, 6.49, 13.53], [2.96, 9.73, 14.8], [4.44, 6.49, 14.8], [4.44, 8.46, 14.8], [4.44, 11.0, 14.8], [2.96, 6.49, 16.07], [2.96, 9.73, 16.77], [2.96, 6.49, 18.04], [4.44, 9.73, 18.04], [4.44, 11.71, 18.04], [4.44, 7.76, 18.04], [2.96, 9.73, 19.31], [2.96, 6.49, 20.01], [2.96, 9.78, 21.36], [4.43, 6.56, 21.18], [4.44, 8.43, 21.29], [4.44, 11.01, 21.31], [2.96, 6.49, 22.56], [2.95, 9.67, 23.24], [2.97, 6.48, 24.35], [4.52, 9.71, 24.6], [4.42, 11.72, 24.47], [4.45, 7.7, 24.69], [3.03, 9.86, 25.8], [0.35, 8.27, 52.88], [2.01, 6.77, 53.45], [0.76, 5.13, 52.16], [4.63, 9.75, 52.08], [1.94, 2.99, 52.17], [3.25, 7.63, 51.32], [0.63, 1.2, 50.85], [2.0, 12.03, 50.84], [4.89, 5.68, 50.61], [0.29, 10.21, 50.0], [3.29, 3.71, 50.02], [1.78, 8.19, 49.19], [4.67, 1.64, 49.16], [0.33, 6.3, 48.67], [3.17, 12.68, 48.74], [4.59, 10.82, 48.02], [1.66, 4.33, 48.04], [3.26, 8.88, 47.39], [0.3, 2.39, 47.39], [4.75, 7.0, 46.85], [1.79, 0.51, 46.85], [3.27, 4.99, 46.08], [0.31, 11.47, 46.08], [1.92, 9.53, 45.42], [4.88, 3.04, 45.42], [0.31, 7.58, 44.77], [3.27, 1.09, 44.77], [1.79, 5.56, 43.99], [4.75, 12.05, 43.99], [0.3, 3.68, 43.46], [3.26, 10.17, 43.46], [4.61, 8.23, 42.81], [1.66, 1.74, 42.81], [3.26, 6.28, 42.16], [0.3, 12.77, 42.16], [4.75, 4.41, 41.62], [1.79, 10.89, 41.62], [3.27, 2.39, 40.85], [0.31, 8.88, 40.85], [1.92, 6.93, 40.2], [4.88, 0.45, 40.2], [0.31, 4.98, 39.54], [3.27, 11.47, 39.54], [1.79, 2.97, 38.77], [4.75, 9.46, 38.77], [0.3, 1.09, 38.23], [3.26, 7.58, 38.23], [4.61, 5.63, 37.58], [1.66, 12.12, 37.58], [3.26, 3.69, 36.93], [0.3, 10.18, 36.93], [4.75, 1.81, 36.4], [1.79, 8.3, 36.4], [3.27, 12.78, 35.62], [0.31, 6.29, 35.62], [1.92, 4.34, 34.97], [4.88, 10.83, 34.97], [0.31, 2.39, 34.31], [3.27, 8.88, 34.31], [1.79, 0.38, 33.54], [4.75, 6.86, 33.54], [0.3, 11.47, 33.01], [3.26, 4.98, 33.01], [4.63, 3.04, 32.33], [1.64, 9.52, 32.41], [3.23, 1.13, 31.63], [0.24, 7.65, 31.64], [4.72, 12.2, 31.27], [1.7, 5.69, 31.24], [3.29, 10.15, 30.47], [0.34, 3.62, 30.3], [2.0, 1.72, 29.58], [4.98, 8.34, 29.56], [0.33, 12.67, 29.18], [3.61, 6.16, 29.57], [1.54, 10.45, 28.59], [4.92, 4.42, 28.19], [3.57, 2.34, 27.64], [4.8, 0.23, 27.12], [3.3, 11.29, 27.17]], "relaxed_positions_A": [[0.01, 12.97, 7.03], [0.0, 3.24, 8.49], [1.5, 0.0, 8.1], [1.48, 2.03, 8.16], [1.48, 4.46, 8.17], [0.0, 0.0, 9.57], [0.0, 3.24, 10.29], [0.01, 12.97, 11.43], [1.48, 3.24, 11.65], [1.48, 5.19, 11.53], [1.48, 1.3, 11.53], [0.0, 3.24, 12.82], [0.0, 0.0, 13.53], [0.0, 3.24, 14.8], [1.48, 0.0, 14.8], [1.48, 1.97, 14.8], [1.48, 4.51, 14.8], [0.0, 0.0, 16.07], [0.0, 3.24, 16.77], [0.0, 0.0, 18.04], [1.48, 3.24, 18.04], [1.48, 5.22, 18.04], [1.48, 1.27, 18.04], [0.0, 3.24, 19.31], [0.0, 0.0, 20.01], [0.01, 3.29, 21.34], [1.45, 0.05, 21.23], [1.48, 1.98, 21.29], [1.48, 4.55, 21.27], [0.01, 0.01, 22.55], [0.02, 3.3, 23.24], [0.04, 12.98, 24.52], [1.52, 3.24, 24.73], [1.5, 5.27, 24.74], [1.5, 1.23, 24.64], [5.91, 3.18, 25.75], [0.01, 6.48, 7.03], [0.0, 9.73, 8.49], [1.5, 6.49, 8.1], [1.48, 8.51, 8.16], [1.48, 10.95, 8.17], [0.0, 6.49, 9.57], [0.0, 9.73, 10.29], [0.01, 6.49, 11.43], [1.48, 9.73, 11.65], [1.48, 11.67, 11.53], [1.48, 7.79, 11.53], [0.0, 9.73, 12.82], [0.0, 6.49, 13.53], [0.0, 9.73, 14.8], [1.48, 6.49, 14.8], [1.48, 8.46, 14.8], [1.48, 11.0, 14.8], [0.0, 6.49, 16.07], [0.0, 9.73, 16.77], [0.0, 6.49, 18.04], [1.48, 9.73, 18.04], [1.48, 11.71, 18.04], [1.48, 7.76, 18.04], [0.0, 9.73, 19.31], [0.0, 6.49, 20.01], [0.01, 9.77, 21.34], [1.48, 6.54, 21.2], [1.48, 8.43, 21.26], [1.48, 11.01, 21.28], [0.01, 6.49, 22.59], [0.05, 9.69, 23.24], [0.01, 6.48, 24.39], [1.51, 9.72, 24.68], [1.5, 11.76, 24.68], [1.51, 7.71, 24.74], [0.02, 9.77, 25.75], [2.97, 12.97, 7.03], [2.96, 3.24, 8.49], [4.45, 0.0, 8.1], [4.44, 2.03, 8.16], [4.44, 4.46, 8.17], [2.96, 0.0, 9.57], [2.96, 3.24, 10.29], [2.97, 12.97, 11.43], [4.44, 3.24, 11.65], [4.44, 5.19, 11.53], [4.44, 1.3, 11.53], [2.96, 3.24, 12.82], [2.96, 0.0, 13.53], [2.96, 3.24, 14.8], [4.44, 0.0, 14.8], [4.44, 1.97, 14.8], [4.44, 4.51, 14.8], [2.96, 0.0, 16.07], [2.96, 3.24, 16.77], [2.96, 0.0, 18.04], [4.44, 3.24, 18.04], [4.44, 5.22, 18.04], [4.44, 1.27, 18.04], [2.96, 3.24, 19.31], [2.96, 0.0, 20.01], [2.95, 3.28, 21.37], [4.45, 0.05, 21.22], [4.43, 1.97, 21.3], [4.44, 4.55, 21.29], [2.94, 12.96, 22.51], [2.93, 3.32, 23.26], [3.0, 0.01, 24.3], [4.5, 3.23, 24.59], [4.45, 5.27, 24.69], [4.4, 1.27, 24.43], [3.0, 3.14, 25.84], [2.97, 6.48, 7.03], [2.96, 9.73, 8.49], [4.45, 6.49, 8.1], [4.44, 8.51, 8.16], [4.44, 10.95, 8.17], [2.96, 6.49, 9.57], [2.96, 9.73, 10.29], [2.97, 6.49, 11.43], [4.44, 9.73, 11.65], [4.44, 11.67, 11.53], [4.44, 7.79, 11.53], [2.96, 9.73, 12.82], [2.96, 6.49, 13.53], [2.96, 9.73, 14.8], [4.44, 6.49, 14.8], [4.44, 8.46, 14.8], [4.44, 11.0, 14.8], [2.96, 6.49, 16.07], [2.96, 9.73, 16.77], [2.96, 6.49, 18.04], [4.44, 9.73, 18.04], [4.44, 11.71, 18.04], [4.44, 7.76, 18.04], [2.96, 9.73, 19.31], [2.96, 6.49, 20.01], [2.96, 9.77, 21.37], [4.44, 6.54, 21.2], [4.44, 8.43, 21.28], [4.44, 11.01, 21.3], [2.96, 6.49, 22.58], [2.95, 9.67, 23.24], [2.98, 6.49, 24.38], [4.51, 9.74, 24.62], [4.43, 11.72, 24.46], [4.45, 7.71, 24.7], [3.03, 9.86, 25.79], [0.34, 8.25, 52.88], [2.01, 6.74, 53.45], [0.76, 5.1, 52.17], [4.63, 9.73, 52.08], [1.93, 2.97, 52.17], [3.25, 7.61, 51.32], [0.62, 1.18, 50.86], [1.99, 12.01, 50.84], [4.88, 5.65, 50.61], [0.29, 10.19, 50.01], [3.28, 3.69, 50.02], [1.78, 8.17, 49.2], [4.66, 1.62, 49.16], [0.32, 6.28, 48.67], [3.17, 12.66, 48.74], [4.59, 10.8, 48.03], [1.66, 4.31, 48.04], [3.26, 8.85, 47.39], [0.3, 2.37, 47.39], [4.74, 6.98, 46.85], [1.79, 0.49, 46.85], [3.26, 4.96, 46.08], [0.3, 11.45, 46.08], [1.92, 9.5, 45.43], [4.88, 3.02, 45.43], [0.31, 7.55, 44.77], [3.26, 1.07, 44.77], [1.78, 5.54, 44.0], [4.74, 12.03, 44.0], [0.3, 3.66, 43.46], [3.25, 10.15, 43.46], [4.61, 8.2, 42.81], [1.65, 1.72, 42.81], [3.26, 6.26, 42.16], [0.3, 12.75, 42.16], [4.74, 4.38, 41.63], [1.79, 10.87, 41.63], [3.26, 2.37, 40.85], [0.3, 8.86, 40.85], [1.92, 6.91, 40.2], [4.88, 0.42, 40.2], [0.31, 4.96, 39.54], [3.26, 11.45, 39.54], [1.78, 2.95, 38.77], [4.74, 9.43, 38.77], [0.3, 1.07, 38.24], [3.25, 7.55, 38.24], [4.61, 5.61, 37.58], [1.65, 12.1, 37.58], [3.26, 3.67, 36.93], [0.3, 10.16, 36.93], [4.74, 1.79, 36.4], [1.79, 8.28, 36.4], [3.26, 12.75, 35.63], [0.3, 6.27, 35.63], [1.92, 4.32, 34.97], [4.88, 10.81, 34.97], [0.31, 2.37, 34.32], [3.26, 8.86, 34.32], [1.78, 0.35, 33.54], [4.74, 6.84, 33.54], [0.3, 11.45, 33.01], [3.25, 4.96, 33.01], [4.62, 3.01, 32.33], [1.64, 9.49, 32.4], [3.21, 1.11, 31.65], [0.22, 7.62, 31.64], [4.71, 12.19, 31.24], [1.67, 5.65, 31.24], [3.28, 10.12, 30.48], [0.32, 3.58, 30.33], [1.99, 1.7, 29.57], [4.94, 8.29, 29.54], [0.34, 12.64, 29.18], [3.59, 6.12, 29.61], [1.53, 10.4, 28.59], [4.92, 4.41, 28.22], [3.6, 2.36, 27.7], [4.79, 0.22, 27.09], [3.25, 11.32, 27.24]], "largest_force_eV_per_A": 0.064}, "notes_on_the_results": {"warnings": ["ZnSnAs₂'s bare levels, and so the dipole, are those of its partly filled plane, and may be far from a real surface's. So may the line-up, where the crystals hardly bond.", "In r²SCAN's narrower gaps the two crystals' bands overlap, so charge that passes between them may make the offsets too small."]}, "run_times": ["structure search with the learned potential PET-MAD and D3 (224 atoms): 654 s on 16 vCPUs (AMD EPYC).", "r²SCAN+rVV10 potentials and edges of a bulk crystal in our DFT code, 2 runs (6 to 8 atoms): 4 to 6 s each on 16 vCPUs (AMD EPYC).", "HSE06 band edges of a bulk crystal in our DFT code, 2 runs (6 to 8 atoms): 6 to 9 s each on 16 vCPUs (AMD EPYC).", "r²SCAN+rVV10 relaxation of a slab in our DFT code, 3 runs (80 to 224 atoms): 136 to 1,526 s each on 16 vCPUs (AMD EPYC, Intel Xeon).", "r²SCAN+rVV10 single point of a slab in our DFT code, 3 runs (80 to 224 atoms): 59 to 668 s each on 16 vCPUs (AMD EPYC, Intel Xeon)."]}